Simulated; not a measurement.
{"formula": "RbGdBeF6", "space_group": "P2_1/m", "property": "orbital make-up of the electronic states", "method": {"name": "r²SCAN, with Löwdin's projections of the states", "program": "our DFT code", "known_error": "In our tests on 61 crystals, our DFT code and VASP agreed within 0.05 eV on a centre and 1 point on a share nine times in ten, but another choice of orbitals often changes a share by 10 to 60% of itself, and typically moves a centre by 0.1 eV, or by 0.3 for an early metal's d and 0.7 for a metal's p."}, "notes": ["Our DFT code projects the states on free atoms' orbitals, made orthogonal by Löwdin's method, and our own script averages over energy, so counts and shares are approximate.", "A shell's centre is the mean energy of the middle 80% of its filled states, over all its element's atoms, and its marks are the means around their 10% and 90% points. Its count includes its share of the bonds, so a formally empty shell has one too.", "What a shell has below the lowest energy that is counted, as in the 2s bands of N, O and F, is left out, so its count can be short.", "r²SCAN puts Gd's filled 4f states about 3 eV too high, and its empty ones too low.", "Energies are from the valence-band top, and states are counted down to −12 eV, or −17 for Rb 4p. A shell may have gaps between its marks, so its centre is a mean and needn't be a level. Weight in a distant band can pull a mark far out, and the centre too.", "The shares of the highest filled and the lowest empty state are means over any states that are degenerate with them. Those within 0.3 eV can differ, since a flatter band nearby can outweigh that state.", "The rest of the states lies in shells that aren't named, such as most elements' outer s, or in no orbital, as between the atoms. Most metals' empty p shells aren't projected on, so their neighbours' counts and shares take in part of that weight.", "The d shell of Gd is wide enough to take in part of the neighbours' states, so its weight in the filled states can be too high.", "These states are calculated without spin–orbit coupling, which would split Gd 4f and Rb 4p.", "The remaining notes are on the crystal's structure and ground state.", "The gap of a halide in r²SCAN is typically 25 to 35% too narrow, by our tests.", "r²SCAN can choose the wrong magnetic order, or give one to a crystal that really has none."], "caution": "The crystal's structure or ground state is in some doubt; see the notes after the results.", "structure": {"cell": {"a": 6.457, "b": 5.927, "c": 7.236, "beta": 113.41}, "sites": [["Rb", "2e", 0.0815, 0.25, 0.218], ["Gd", "2e", 0.3896, 0.25, 0.8195], ["Be", "2e", 0.7673, 0.25, 0.5341], ["F", "2e", 0.5652, 0.25, 0.5949], ["F", "2e", 0.9901, 0.25, 0.7273], ["F", "4f", 0.2372, 0.5391, 0.5945], ["F", "4f", 0.3185, 0.5018, 0.0305]], "relaxed_in": "r²SCAN", "starting_structure": "a guess, made by putting other elements into another crystal's structure, and relaxing or resizing it with learned potentials"}, "values": {"filled_shells": {"Rb 4p": {"electrons_per_atom": 5.9, "centre_eV": -6.6, "lower_mark_eV": -6.7, "upper_mark_eV": -6.3}, "Gd 5d": {"electrons_per_atom": 0.9, "centre_eV": -2.27, "lower_mark_eV": -3.5, "upper_mark_eV": -1.1}, "Gd 4f": {"electrons_per_atom": 7.0, "centre_eV": -0.54, "lower_mark_eV": -1.4, "upper_mark_eV": -0.1}, "F 2p": {"electrons_per_atom": 5.6, "centre_eV": -1.53, "lower_mark_eV": -3.3, "upper_mark_eV": -0.4}}, "shares_within_0.3_eV_of_the_valence_band_top_percent": {"Gd 4f": 57, "F 2p": 42, "the rest": 1}, "shares_within_0.3_eV_of_the_conduction_band_bottom_percent": {"Gd 4f": 98, "F 2p": 1}, "shares_of_the_highest_filled_state_percent": {"Gd 4f": 56, "F 2p": 42, "Gd 5d": 1}, "shares_of_the_lowest_empty_state_percent": {"Gd 4f": 99}, "other_spins_edge_below_the_valence_band_top_eV": 0.29, "other_spins_edge_above_the_conduction_band_bottom_eV": 1.43, "top_and_bottom_have_opposite_spins": true}, "ground_state": {"method": "r²SCAN", "program": "our DFT code", "energy_above_hull_meV_per_atom": 0, "magnetic_order": "ferromagnetic", "kind_of_order_is_decided_in_this_method": false}, "notes_on_the_results": {"notes": ["The highest energy at which Rb 4p holds most of the states is −6.48 eV, and the next band begins 2.45 eV above that.", "The remaining notes are on the crystal's structure and ground state.", "The magnetic order is undecided, since the lowest states are too close to rank with confidence.", "The gap depends on the order: in r²SCAN and on the same k-points, another state, with opposed spins and no net moment, has a gap that is 0.07 eV wider."]}, "run_times": {"this_property": ["Our DFT code, r²SCAN single point with density of states (18 atoms, 100 k-points, 900-point k-mesh for the density of states, spin-polarised): 80 s on 16 vCPUs (AMD EPYC)."]}}